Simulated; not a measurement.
{"material": "amorphous Si₄₈La₂₇Ta₂₀Al₅ oxide", "family": "silicate, aluminate and oxynitride glasses", "design": {"Al": 5, "Mg": 0, "Sr": 0, "La": 27, "Y": 0, "Sc": 0, "Ta": 20, "Ti": 0, "nitrogen": 0}, "nominal_atomic_percent": {"Si": 16.33, "La": 9.18, "Ta": 6.8, "Al": 1.7, "O": 65.99}, "method": "One small cell of this glass, which a learned potential quenched from the melt. r²SCAN in the DFT code relaxed the atoms without spin, in a cell whose volume the potential had set, and HSE06 was run on the result. A gap lies between a cell's highest filled and lowest empty levels at Γ, so tail and defect states count. The formation energy is from the elements' crystals and O₂ and N₂ molecules, with no correction. The quench is many orders of magnitude faster than any real melt's, and the glass has no hydrogen or pores, so a deposited film may be denser or lighter. This composition may crystallise or unmix when it is really melted.", "check_against_measurements": "None of these values has been checked against measurements.", "atoms_in_the_cell": {"Al": 2, "La": 7, "O": 52, "Si": 13, "Ta": 5}, "shows_crystalline_order": false, "formation_energy_ev_per_atom": -3.162, "r2scan_gap_ev": 4.683, "hse06_gap_ev": 5.876, "relaxation": {"converged": true, "steps": 10, "energy_change_ev": -0.185, "largest_force_left_ev_per_angstrom": 0.05}, "structure_from_the_learned_potential": {"cubic_cell_side_angstrom": 10.485, "positions_angstrom": {"Al": [[10.429, 2.823, 9.007], [8.751, 4.996, 2.411]], "La": [[9.836, 9.015, 1.511], [5.11, 4.613, 6.731], [2.32, 0.704, 4.028], [7.863, 1.471, 7.382], [7.445, 7.75, 6.959], [6.819, 1.601, 3.646], [2.366, 4.681, 9.72]], "O": [[1.027, 2.184, 2.316], [3.991, 9.022, 4.92], [2.512, 0.571, 1.003], [0.066, 9.865, 3.707], [2.925, 4.668, 6.168], [7.164, 5.618, 9.071], [7.001, 3.059, 5.664], [5.165, 7.383, 3.118], [10.202, 1.322, 8.054], [7.291, 9.398, 0.637], [9.481, 3.767, 6.258], [7.112, 9.919, 8.316], [8.398, 3.978, 3.799], [3.19, 1.484, 5.94], [2.614, 4.275, 2.419], [1.196, 2.575, 10.255], [9.607, 8.495, 5.953], [4.542, 5.47, 8.937], [4.206, 9.057, 0.105], [1.166, 3.336, 4.455], [10.322, 0.49, 0.612], [9.378, 6.875, 0.684], [7.41, 2.056, 1.502], [0.032, 4.789, 2.392], [3.637, 9.518, 2.584], [2.191, 0.565, 8.357], [4.169, 3.199, 0.794], [5.592, 1.844, 7.25], [8.572, 0.387, 5.307], [5.959, 7.756, 9.091], [5.05, 7.187, 6.513], [4.421, 9.67, 7.41], [7.415, 5.565, 5.939], [2.401, 8.095, 6.675], [0.328, 9.231, 8.26], [0.719, 0.113, 6.035], [10.311, 4.579, 9.517], [3.831, 2.822, 8.772], [1.191, 3.491, 7.818], [6.091, 9.915, 3.607], [7.508, 6.234, 2.658], [1.504, 6.551, 8.724], [8.236, 4.431, 0.779], [5.113, 0.891, 9.862], [0.487, 6.082, 6.095], [1.634, 8.578, 1.063], [4.34, 2.296, 3.31], [6.314, 3.224, 9.852], [8.706, 2.537, 9.53], [9.31, 6.98, 8.231], [5.218, 4.751, 2.807], [5.619, 6.263, 0.76]], "Si": [[4.128, 3.596, 2.404], [2.96, 9.451, 1.056], [8.158, 4.207, 5.399], [9.895, 9.918, 5.194], [1.126, 3.741, 2.875], [4.883, 2.495, 9.982], [0.781, 0.184, 7.706], [7.698, 2.969, 0.231], [4.854, 8.918, 3.526], [5.749, 6.244, 9.647], [1.109, 1.398, 0.842], [5.943, 6.173, 2.355], [3.981, 8.399, 6.445]], "Ta": [[8.992, 5.828, 9.738], [1.076, 4.297, 6.145], [3.908, 1.082, 7.557], [0.709, 7.516, 7.416], [6.019, 9.558, 9.875]]}}, "structure_relaxed_by_dft": {"cubic_cell_side_angstrom": 10.485, "positions_angstrom": {"Al": [[10.426, 2.827, 9.02], [8.734, 4.96, 2.402]], "La": [[9.863, 8.997, 1.521], [5.157, 4.558, 6.727], [2.298, 0.638, 3.998], [7.833, 1.492, 7.428], [7.45, 7.784, 6.876], [6.835, 1.585, 3.685], [2.385, 4.679, 9.7]], "O": [[1.046, 2.163, 2.339], [3.874, 8.967, 4.875], [2.529, 0.581, 0.992], [0.016, 9.893, 3.708], [2.958, 4.64, 6.178], [7.139, 5.555, 9.02], [7.033, 3.063, 5.678], [5.187, 7.402, 3.087], [10.195, 1.348, 8.037], [7.13, 9.453, 0.66], [9.513, 3.844, 6.238], [7.093, 9.932, 8.288], [8.39, 3.948, 3.79], [3.229, 1.418, 5.895], [2.617, 4.269, 2.395], [1.186, 2.593, 10.281], [9.606, 8.501, 5.935], [4.528, 5.475, 8.942], [4.14, 9.021, 0.039], [1.177, 3.385, 4.459], [10.345, 0.475, 0.646], [9.315, 6.884, 0.63], [7.409, 2.042, 1.531], [0.022, 4.753, 2.366], [3.762, 9.604, 2.546], [2.206, 0.603, 8.327], [4.206, 3.18, 0.803], [5.539, 1.955, 7.252], [8.574, 0.414, 5.358], [6.003, 7.733, 9.074], [5.058, 7.203, 6.464], [4.451, 9.677, 7.337], [7.422, 5.577, 5.888], [2.41, 8.085, 6.759], [0.346, 9.257, 8.274], [0.737, 0.107, 6.029], [10.296, 4.596, 9.53], [3.792, 2.812, 8.792], [1.189, 3.515, 7.834], [6.117, 9.864, 3.82], [7.518, 6.218, 2.679], [1.454, 6.611, 8.825], [8.199, 4.431, 0.768], [5.07, 0.868, 9.801], [0.575, 6.112, 6.108], [1.651, 8.612, 1.225], [4.353, 2.305, 3.322], [6.321, 3.139, 9.836], [8.719, 2.53, 9.566], [9.303, 6.965, 8.208], [5.222, 4.754, 2.793], [5.657, 6.245, 0.745]], "Si": [[4.132, 3.593, 2.401], [2.989, 9.463, 1.066], [8.175, 4.213, 5.386], [9.882, 9.935, 5.212], [1.133, 3.731, 2.872], [4.862, 2.464, 9.973], [0.787, 0.213, 7.699], [7.688, 2.951, 0.255], [4.867, 8.918, 3.553], [5.761, 6.231, 9.628], [1.125, 1.396, 0.856], [5.954, 6.176, 2.346], [3.962, 8.382, 6.418]], "Ta": [[8.955, 5.82, 9.707], [1.105, 4.331, 6.157], [3.927, 1.05, 7.521], [0.702, 7.53, 7.467], [5.961, 9.545, 9.816]]}}, "run_times": ["a learned potential's quench at 7 K/ps in LAMMPS, 4 melts to a run, 4 runs (397 atoms): 3,616 to 3,675 s each on 4 vCPUs (AMD EPYC).", "a learned potential's quench of 6 small cells in LAMMPS (80 atoms): 272 s on 4 vCPUs (AMD EPYC).", "r²SCAN relaxation, 6 runs (79 to 80 atoms): 74 to 108 s each on 16 vCPUs (AMD EPYC).", "r²SCAN single point, 6 runs (79 to 80 atoms): 10 to 20 s each on 16 vCPUs (AMD EPYC, Intel Xeon).", "HSE06 single point, 6 runs (79 to 80 atoms): 22 to 63 s each on 16 vCPUs (AMD EPYC, Intel Xeon)."]}